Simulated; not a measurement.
{"material": "P4/mmm NbIr(110) on P4₂/nmc HfO₂(001)", "family": "metals on semiconductors and insulators", "design": {"substrate": "HfO2 P4_2/nmc", "film": "NbIr", "fit": 1}, "method": "One abrupt interface between two stoichiometric slabs in vacuum, at 0 K, with the film strained to the substrate. Indices are on the axes of each space group's standard setting. Each crystal was relaxed beforehand in r²SCAN+rVV10 in VASP. The learned potential PET-MAD ranked its faces and endings, and with D3 chose the arrangement, and but for magnetic metals and some other magnets set the film's thinning and inner displacements and each slab's far face, which DFT holds as they are. r²SCAN+rVV10 in our DFT code (PAW, 480 eV, dipole correction) relaxed up to 6 Å on each side of the interface, and the same atoms of each slab alone, for up to three pairs of endings. The values are those of the pair with the highest work of separation less the cost of its two cuts, which is the potential's less what the bare slabs gain in DFT. Band edges are those of the unstrained bulk crystals in HSE06, plus any spin–orbit shift from r²SCAN in VASP, lined up by the atoms' potentials in each slab's middle, and followed to the interface along any field there.", "check_against_measurements": {"summary": "The barriers were compared with published measurements on 249 pairs, whatever face was measured and with a pair's two barriers related by its measured gap, and were 0.45 eV off for electrons and 0.53 for holes (root mean square), with the largest misses on wide gaps. Their differences between two substrates under one metal beat predicting none, though for electrons only narrowly without the gaps of over 5 eV, but those between two metals on one substrate didn't: they were 0.44 eV off against 0.38, though 70% of those measured at 0.2 eV or more had the right sign. The works were compared with those of 62 pairs, mostly from liquid drops on ceramics or glass and then raised by 28% (the median by which the solid metals' calculated surface energies exceed their liquids' measured surface tensions), and were 0.76 J/m² too high on average, most of all on nitrides, SiC and diamond, and their differences were worse than predicting none (1.04 against 0.54 J/m²). The dipole is unchecked. Where two metals' barriers were calculated to differ by 0.65 eV or more, the measured difference was typically a third of that, so a ranking of metals is the calculation's, and may not hold in real contacts. The 25 electron barriers that were calculated at 0.6 eV or less, with 1.5 eV or more for holes, were 0.5 eV too low on average. About a fifth of the library was added after this comparison: most of its magnets, ordered alloys and semimetals, every crystal of over 24 atoms, and those with Pr, Nd or a noble gas. Eleven electron barriers with those metals, seven of them Cr's, were then 0.77 eV off, or 0.43 without Cr on BN, which was 2.2 eV too low. Three more were stopped unfinished.", "properties": {"electron barrier": {"bar": "missed, with an error in a change of substrate of 0.63 eV, against a bar of 0.40 and 1.31 for predicting no change", "least_change_taken_as_resolved": "0.65 eV"}, "hole barrier": {"bar": "missed, with an error in a change of substrate of 0.80 eV, against a bar of 0.40 and 1.71 for predicting no change", "least_change_taken_as_resolved": "0.8 eV"}}, "failed": {"a barrier's change between two metals on one substrate": "an error of 0.44 eV, against a bar of 0.40 and 0.38 for predicting no change", "work of separation": "an error in a change of 1.04 J/m², against a bar of 0.45 and 0.54 for predicting no change"}}, "known_limit": "Against measurements of liquid metals on crystals with a gap, this method's works of separation did worse than predicting no change. They are those of ideal, clean faces, and can be many times the measured ones, above all on diamond, SiC and nitrides.", "warnings": ["Nothing tests how far the two crystals would react in time, or whether this interface could be grown. Other faces, endings or oxygen contents can give very different values."], "caution": "Some of these results are doubtful; see the notes after them.", "substrate": {"formula": "HfO2", "space_group": "P4_2/nmc", "lattice_lengths_A": [3.564, 3.564, 5.152], "face": "(001)", "cells_in_the_ending": 1, "outer_planes_before_relaxing": "O, Hf at 1.0 Å, O at 2.1 Å, O at 2.6 Å", "on_the_relaxed_bare_face": "each element's outermost atom lies at a depth of 0.0 Å for O and 0.9 Å for Hf", "hse06_gap_eV": 6.3, "r2scan_rvv10_gap_without_spin_orbit_coupling_eV": 5.16, "spin_orbit_coupling_included": true, "bare_ionisation_energy_eV": 9.07, "bare_electron_affinity_eV": 2.76}, "film": {"formula": "NbIr", "space_group": "P4/mmm", "lattice_lengths_A": [2.853, 2.853, 3.857], "face": "(110)", "cells_in_the_ending": 1, "outer_planes_before_relaxing": "NbIr, NbIr at 2.0 Å", "on_the_relaxed_bare_face": "each element's outermost atom lies at a depth of 0.0 Å for Nb and 0.1 Å for Ir", "note": "The lattice lengths are the unstrained crystal's, and the bare levels the strained film's.", "bare_work_function_eV": 4.7}, "fit": "4 cells of NbIr(110) on 5 of HfO₂(001), with [001] along [120], in 63.5 Å² and 153 atoms; the film is strained by +3.3% and −1.2% in the plane and −1.2% along its normal", "values": {"electron_barrier_eV": 1.2, "hole_barrier_eV": 5.1, "work_of_separation_J_per_m2": 2.21, "shortest_distance_across_A": 2.03, "interface_dipole_eV": 0.73}, "standard_errors": {}, "definitions": {"electron_barrier_eV": "The substrate's conduction edge less the Fermi level.", "hole_barrier_eV": "The Fermi level less the substrate's valence edge.", "work_of_separation_J_per_m2": "The energy to part the interface into two relaxed slabs, with the film still strained.", "shortest_distance_across_A": "The shortest distance between an atom of the substrate and one of the film.", "interface_dipole_eV": "How far joining raises the film's levels against the substrate's, from where a common vacuum level puts them."}, "search": ["the learned potential PET-MAD, with D3's dispersion, relaxed 32 placings, and has a work of separation of 2.41 J/m² for this one", "HfO₂ ends, before relaxing and in one cell of its face, in O, Hf at 1.0 Å, O at 2.1 Å, O at 2.6 Å", "NbIr ends, before relaxing and in one cell of its face, in NbIr, NbIr at 2.0 Å", "NbIr's (110) is (100) on the fcc-like axes that are often used for it"], "other_endings": [], "bonding": "shortest distance across 2.03 Å (Nb–O, the film's atom first); contacts within 1.17 times their covalent radii and 0.7 Å of both atoms' shortest: Nb–O 9.4 per nm² at 2.03–2.27 Å, Ir–O 6.3 per nm² at 2.19–2.28 Å, Ir–Hf 6.3 per nm² at 2.69–2.87 Å", "structure": {"cell_A": [[3.564, 7.128, 0.0], [-7.128, 3.564, 0.0], [0.0, 0.0, 43.2]], "symbols": "O Hf O O Hf O O Hf O O Hf O O Hf O O Hf O O Hf O O Hf O O Hf O O Hf O O Hf O O Hf O O Hf O O Hf O O Hf O O Hf O O Hf O O Hf O O Hf O O Hf O O Hf O O Hf O O Hf O O Hf O O Hf O O Hf O O Hf O O Hf O O Hf O O Hf O O Hf O O Hf O O Hf O O Hf O O Hf O Nb Ir Nb Ir Nb Ir Nb Ir Nb Ir Nb Ir Nb Ir Nb Ir Nb Ir Nb Ir Nb Ir Nb Ir Nb Ir Nb Ir Nb Ir Nb Ir Nb Ir Nb Ir Nb Ir Nb Ir Nb Ir Nb Ir Nb Ir Nb Ir", "substrate_atoms": 105, "positions_from_the_learned_potential_A": [[-1.81, 3.57, 6.99], [-1.8, 5.35, 7.94], [-3.59, 5.36, 8.87], [-1.8, 3.57, 9.6], [-3.59, 3.56, 10.57], [-3.57, 5.35, 11.57], [-1.78, 3.56, 12.17], [-1.78, 5.35, 13.18], [-3.56, 5.35, 14.22], [-1.78, 3.56, 14.72], [-3.56, 3.56, 15.76], [-3.56, 5.35, 16.8], [-1.78, 3.56, 17.3], [-1.78, 5.35, 18.34], [-3.55, 5.32, 19.42], [-1.78, 3.57, 20.05], [-3.65, 3.55, 20.83], [-3.39, 5.27, 22.05], [-1.76, 3.58, 24.09], [-1.86, 5.55, 23.75], [-3.87, 5.85, 24.58], [-1.81, 7.14, 6.99], [-1.8, 8.92, 7.94], [-3.59, 8.92, 8.87], [-1.8, 7.14, 9.6], [-3.59, 7.13, 10.57], [-3.57, 8.91, 11.57], [-1.78, 7.13, 12.17], [-1.78, 8.91, 13.18], [-3.56, 8.91, 14.22], [-1.78, 7.13, 14.72], [-3.56, 7.13, 15.76], [-3.56, 8.91, 16.8], [-1.78, 7.13, 17.3], [-1.78, 8.91, 18.34], [-3.56, 8.92, 19.39], [-1.74, 7.13, 19.95], [-3.51, 7.14, 20.9], [-3.64, 8.92, 21.87], [-1.71, 7.27, 22.58], [-1.69, 9.03, 23.56], [-3.54, 8.97, 24.32], [-5.37, 3.57, 6.99], [-5.37, 5.35, 7.94], [-0.02, 1.79, 8.87], [-5.37, 3.57, 9.6], [3.54, 7.13, 10.57], [-0.0, 1.78, 11.57], [-5.34, 3.56, 12.17], [-5.35, 5.35, 13.18], [0.0, 1.78, 14.22], [-5.35, 3.56, 14.72], [0.0, 0.0, 15.76], [0.0, 1.78, 16.8], [-5.35, 3.56, 17.3], [-5.35, 5.35, 18.34], [-0.01, 1.82, 19.42], [-5.42, 3.61, 19.86], [3.51, 7.14, 20.91], [-0.17, 1.86, 22.05], [-5.36, 3.56, 22.38], [-5.32, 5.34, 23.29], [0.36, 1.35, 24.59], [1.76, 3.57, 6.99], [1.76, 5.35, 7.94], [-0.02, 5.36, 8.87], [1.76, 3.57, 9.6], [-0.02, 3.56, 10.57], [-0.0, 5.35, 11.57], [-5.34, 7.13, 12.17], [1.78, 5.35, 13.18], [-0.0, 5.35, 14.22], [1.78, 3.56, 14.72], [0.0, 3.56, 15.76], [-0.0, 5.35, 16.8], [1.78, 3.56, 17.3], [1.78, 5.35, 18.34], [0.02, 5.31, 19.43], [-5.28, 7.11, 19.85], [0.08, 3.59, 20.83], [-0.22, 5.24, 22.04], [1.77, 3.56, 22.38], [1.77, 5.24, 23.52], [0.1, 5.71, 24.58], [1.76, 7.14, 6.99], [-1.8, 1.79, 7.94], [-0.02, 8.92, 8.87], [1.76, 7.14, 9.6], [-0.02, 7.13, 10.57], [-0.0, 8.91, 11.57], [1.78, 7.13, 12.17], [-1.78, 1.78, 13.18], [-3.56, 1.78, 14.22], [1.78, 7.13, 14.72], [0.0, 7.13, 15.76], [-3.56, 1.78, 16.8], [1.78, 7.13, 17.3], [-1.78, 1.78, 18.34], [-3.58, 1.84, 19.43], [1.73, 7.16, 19.95], [0.0, 7.14, 21.07], [-3.36, 1.92, 22.05], [1.68, 7.04, 22.59], [-1.64, 1.61, 23.76], [-0.03, 8.58, 24.6], [-1.76, 8.06, 36.21], [-0.87, 5.38, 36.16], [0.02, 7.16, 34.21], [-2.65, 6.28, 34.26], [-1.76, 8.06, 32.24], [-0.87, 5.38, 32.22], [0.02, 7.17, 30.23], [-2.66, 6.28, 30.22], [-1.7, 8.02, 28.27], [-0.89, 5.37, 28.18], [0.04, 7.15, 26.15], [-2.58, 6.26, 26.26], [1.8, 6.28, 36.21], [-4.44, 7.16, 36.16], [-3.54, 8.95, 34.21], [0.91, 4.5, 34.26], [1.8, 6.28, 32.24], [-4.43, 7.16, 32.22], [-3.54, 8.95, 30.2], [0.91, 4.49, 30.23], [1.76, 6.3, 28.27], [-4.45, 7.18, 28.17], [-3.53, 8.95, 26.33], [0.96, 4.5, 26.25], [-3.55, 4.5, 36.21], [-2.65, 1.82, 36.16], [-1.76, 3.6, 34.21], [-4.43, 2.71, 34.26], [-3.54, 4.49, 32.24], [-2.65, 1.82, 32.22], [-1.76, 3.6, 30.2], [-4.43, 2.71, 30.23], [-3.56, 4.48, 28.26], [-2.62, 1.83, 28.18], [-1.74, 3.6, 26.3], [-4.46, 2.7, 26.25], [0.02, 2.72, 36.21], [-6.22, 3.6, 36.16], [-5.33, 5.38, 34.21], [-0.87, 0.93, 34.26], [0.02, 2.71, 32.24], [-6.21, 3.6, 32.22], [-5.32, 5.38, 30.22], [-0.86, 0.92, 30.22], [0.05, 2.72, 28.26], [-6.19, 3.59, 28.17], [-5.31, 5.38, 26.25], [-0.92, 0.94, 26.28]], "relaxed_positions_A": [[-1.81, 3.57, 6.99], [-1.8, 5.35, 7.94], [-3.59, 5.36, 8.87], [-1.8, 3.57, 9.6], [-3.59, 3.56, 10.57], [-3.57, 5.35, 11.57], [-1.78, 3.56, 12.17], [-1.78, 5.35, 13.18], [-3.56, 5.35, 14.22], [-1.78, 3.56, 14.72], [-3.56, 3.56, 15.76], [-3.56, 5.35, 16.8], [-1.78, 3.56, 17.3], [-1.78, 5.35, 18.34], [-3.55, 5.29, 19.36], [-1.79, 3.56, 20.05], [-3.67, 3.55, 20.83], [-3.41, 5.28, 22.0], [-1.77, 3.59, 24.06], [-1.91, 5.56, 23.78], [-3.9, 5.8, 24.55], [-1.81, 7.14, 6.99], [-1.8, 8.92, 7.94], [-3.59, 8.92, 8.87], [-1.8, 7.14, 9.6], [-3.59, 7.13, 10.57], [-3.57, 8.91, 11.57], [-1.78, 7.13, 12.17], [-1.78, 8.91, 13.18], [-3.56, 8.91, 14.22], [-1.78, 7.13, 14.72], [-3.56, 7.13, 15.76], [-3.56, 8.91, 16.8], [-1.78, 7.13, 17.3], [-1.78, 8.91, 18.34], [-3.56, 8.87, 19.34], [-1.7, 7.1, 19.92], [-3.48, 7.14, 20.93], [-3.61, 8.92, 21.82], [-1.73, 7.26, 22.56], [-1.69, 9.05, 23.59], [-3.55, 8.97, 24.29], [-5.37, 3.57, 6.99], [-5.37, 5.35, 7.94], [-0.02, 1.79, 8.87], [-5.37, 3.57, 9.6], [3.54, 7.13, 10.57], [-0.0, 1.78, 11.57], [-5.34, 3.56, 12.17], [-5.35, 5.35, 13.18], [0.0, 1.78, 14.22], [-5.35, 3.56, 14.72], [0.0, 0.0, 15.76], [0.0, 1.78, 16.8], [-5.35, 3.56, 17.3], [-5.35, 5.35, 18.34], [-0.02, 1.82, 19.37], [-5.44, 3.6, 19.85], [3.47, 7.15, 20.95], [-0.15, 1.87, 22.0], [-5.36, 3.56, 22.37], [-5.33, 5.36, 23.27], [0.36, 1.4, 24.57], [1.76, 3.57, 6.99], [1.76, 5.35, 7.94], [-0.02, 5.36, 8.87], [1.76, 3.57, 9.6], [-0.02, 3.56, 10.57], [-0.0, 5.35, 11.57], [-5.34, 7.13, 12.17], [1.78, 5.35, 13.18], [0.0, 5.35, 14.22], [1.78, 3.56, 14.72], [0.0, 3.56, 15.76], [0.0, 5.35, 16.8], [1.78, 3.56, 17.3], [1.78, 5.35, 18.34], [0.02, 5.21, 19.35], [-5.26, 7.06, 19.86], [0.1, 3.6, 20.84], [-0.17, 5.26, 22.0], [1.78, 3.58, 22.38], [1.73, 5.24, 23.56], [0.03, 5.74, 24.54], [1.76, 7.14, 6.99], [-1.8, 1.79, 7.94], [-0.02, 8.92, 8.87], [1.76, 7.14, 9.6], [-0.02, 7.13, 10.57], [-0.0, 8.91, 11.57], [1.78, 7.13, 12.17], [-1.78, 1.78, 13.18], [-3.56, 1.78, 14.22], [1.78, 7.13, 14.72], [0.0, 7.13, 15.76], [-3.56, 1.78, 16.8], [1.78, 7.13, 17.3], [-1.78, 1.78, 18.34], [-3.58, 1.87, 19.38], [1.71, 7.13, 19.92], [0.0, 7.16, 21.14], [-3.39, 1.91, 22.02], [1.72, 7.05, 22.57], [-1.63, 1.62, 23.79], [0.01, 8.55, 24.56], [-1.77, 8.06, 36.2], [-0.88, 5.38, 36.15], [0.01, 7.16, 34.2], [-2.66, 6.27, 34.25], [-1.77, 8.06, 32.22], [-0.88, 5.38, 32.21], [0.02, 7.16, 30.21], [-2.67, 6.29, 30.22], [-1.7, 8.03, 28.24], [-0.91, 5.38, 28.17], [0.02, 7.14, 26.12], [-2.61, 6.29, 26.27], [1.79, 6.28, 36.2], [-4.45, 7.16, 36.15], [-3.55, 8.94, 34.2], [0.91, 4.49, 34.25], [1.8, 6.27, 32.22], [-4.44, 7.16, 32.21], [-3.55, 8.95, 30.16], [0.89, 4.49, 30.22], [1.74, 6.3, 28.24], [-4.48, 7.18, 28.16], [-3.55, 8.95, 26.31], [0.95, 4.52, 26.22], [-3.56, 4.49, 36.2], [-2.66, 1.81, 36.15], [-1.77, 3.6, 34.2], [-4.44, 2.71, 34.25], [-3.55, 4.49, 32.22], [-2.66, 1.82, 32.21], [-1.77, 3.6, 30.17], [-4.43, 2.7, 30.23], [-3.57, 4.48, 28.24], [-2.63, 1.81, 28.17], [-1.77, 3.6, 26.32], [-4.48, 2.68, 26.22], [0.01, 2.71, 36.2], [-6.23, 3.59, 36.15], [-5.33, 5.38, 34.2], [-0.88, 0.93, 34.25], [0.01, 2.71, 32.22], [-6.22, 3.6, 32.21], [-5.33, 5.38, 30.17], [-0.86, 0.91, 30.21], [0.03, 2.72, 28.24], [-6.18, 3.58, 28.16], [-5.33, 5.37, 26.27], [-0.91, 0.92, 26.28]], "largest_force_eV_per_A": 0.07}, "notes_on_the_results": {"warnings": ["The joined cell has rearranged, moving an atom of O in HfO₂ by 1.6 Å, and another search could end elsewhere.", "The crystals have begun to react or mix, and the values include that. These atoms have lost at least half of their shortest bonds to their own crystal, and are bonded to the other: 1 O of HfO₂ (from Hf to Nb)."]}, "run_times": ["structure search with the learned potential PET-MAD and D3 (153 atoms): 368 s on 16 vCPUs (AMD EPYC).", "r²SCAN+rVV10 potentials and edges of a bulk crystal in our DFT code (6 atoms): 4 s on 16 vCPUs (AMD EPYC).", "HSE06 band edges of a bulk crystal in our DFT code (6 atoms): 7 s on 16 vCPUs (AMD EPYC).", "r²SCAN+rVV10 relaxation of a slab in our DFT code, 3 runs (48 to 153 atoms): 29 to 849 s each on 16 vCPUs (AMD EPYC, Intel Xeon).", "r²SCAN+rVV10 single point of a slab in our DFT code, 3 runs (48 to 153 atoms): 19 to 335 s each on 16 vCPUs (AMD EPYC)."]}